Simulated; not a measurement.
{"formula": "Hf6Sn2B", "space_group": "P-62m", "property": "plasma frequency and Fermi velocity", "method": {"name": "r²SCAN", "program": "The DFT code and BoltzTraP2 26.3.1", "known_error": "In our tests on 28 metals, its plasma frequencies missed the measured ones by 13% in the median and were mostly too high, most of all in the magnets Fe and FeSn, at 1.7 and 2.6 times the measured."}, "notes": ["BoltzTraP2 interpolated the bands from 120 irreducible k-points. The sums over the Fermi surface are at 300 K, without spin–orbit coupling. The plasma frequency is Drude's, unscreened. All electrons are taken to have one mean free path λ, which isn't calculated. Correlations that make electrons heavier are left out."], "values": {"plasma_frequency_eV": 3.15, "rms_fermi_velocity_1e5_m_per_s": 4.26, "resistivity_times_mean_free_path_1e-16_ohm_m2": 21.3, "lowest_plasma_frequency_eV": 2.0, "highest_plasma_frequency_eV": 4.67, "resistivity_times_mean_free_path_along_best_axis_1e-16_ohm_m2": 9.86, "resistivity_times_mean_free_path_along_worst_axis_1e-16_ohm_m2": 50.6}, "structure": {"cell": {"a": 7.551, "c": 3.63}, "sites": [["Hf", "3f", 0.3894, 0, 0], ["Hf", "3g", 0.7698, 0, 0.5], ["B", "1a", 0, 0, 0], ["Sn", "2d", "1/3", "2/3", 0.5]], "relaxed_in": "r²SCAN", "starting_structure": "a guess, made by putting other elements into a known structure and scaling its cell"}, "ground_state": {"method": "r²SCAN", "program": "dft", "energy_above_hull_meV_per_atom": 0, "magnetic_order": "none"}, "notes_on_the_results": {"notes": ["The plasma frequency is 2.00 eV in the ab plane and 4.67 along c, with a root mean square of 3.15. On their own k-mesh, these sums have 0.42 states per eV and atom at the Fermi level.", "The resistivity times λ is 50.6 × 10⁻¹⁶ Ω m² in the ab plane and 9.86 along c, with a harmonic mean of 21.3."]}, "run_times": {"this_property": ["r²SCAN single point with band energies (9 atoms, 297 k-points, bands at 49 k-points): 30 s on 4 vCPUs (AMD EPYC).", "r²SCAN single point with band energies, 2 runs (9 atoms, 297 k-points): 13 s (bands at 120 k-points) and 41 s (bands at 320 k-points) on 16 vCPUs (AMD EPYC).", "BoltzTraP2, band interpolation and Boltzmann transport, 2 runs (9 atoms, 6 bands): 4 s (120 irreducible k-points) and 5 s (49 irreducible k-points) on 4 vCPUs (AMD EPYC).", "Together these used 17 vCPU-minutes."]}}